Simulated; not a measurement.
{"series": "Reactions with H2O2 in the gas: protolysis, by its H–OOH, at a precursor's C2H5", "what_changes": "the precursor, which may be a fragment of one or the product of its earlier exchanges, and may never have been made", "about": "These values are gathered from the members' own records, and the series may have further members that aren't given here. A pair of members is compared in the methods that have both. The methods disagree on it if two put it in opposite orders, each by more than any stated margin, and it's otherwise too close to tell if one is within that margin. Signs are counted likewise. A percentage is null where the mean size is within the margin. Agreement between methods doesn't show that they're right.", "quantities": [{"quantity": "the reaction's enthalpy at 298 K, in kJ/mol", "methods_and_checks": ["Single points in def2-TZVPD in PySCF, on ωB97X-D3(BJ) structures (or in a few cases ωB97X-V's) that the learned potential OrbMol-v2 proposed, with harmonic thermal terms. Each is one reaction of free molecules in the gas, which was listed by rule, and the pair may react faster in another way. Against measurements on small molecules, ωB97M-V missed three of our five marks. Its reaction enthalpies are off by 7 kJ/mol on average (8%) in 27 cases with no transition metal, which passed, and by 20 (24%) in 14 with one, which missed. Its 16 rates of abstraction are off threefold on average, which passed. Its 12 other rates are off twentyfold, and their changes between like cases by 106%, which missed. The worst are its only two of transition metals: Ti(NMe2)4 with NH3 is ten million times too slow, for no known reason, and Fe(CO)4 with H2, which changes spin, 20,000 times too fast. Its 20 activation energies are off by 7 kJ/mol (42%), which missed. In that order CCSD(T), which lacks that Ti case, is off by 6%, 16%, elevenfold, eightfold and 21%. Four more cases have no calculated rate. Nearly all the rates are of silanes and germanes, and none is of Mo, W, Ru, Rh or Ir, nor of an exchange between centres, a silylation, an addition to an oxo or a transfer of O."], "members": [{"member": "Ru(C2H5)Cp(CO)2 + H2O2 → Ru(OOH)Cp(CO)2 + C2H6 (Cp is cyclopentadienyl, C5H5)", "ωB97M-V": -18.5, "PW6B95-D3(BJ)": -22.4, "PBE0-D3(BJ)": -12.7, "r²SCAN-D4": -32.0}, {"member": "Zn(C2H5)2 + H2O2 → Zn(C2H5)(OOH) + C2H6", "ωB97M-V": -79.5, "PW6B95-D3(BJ)": -82.7, "PBE0-D3(BJ)": -75.2, "r²SCAN-D4": -87.5}], "agreement": {"margin": 4.0, "all methods": {"on_each_member's_sign": {"agree": 2, "disagree": 0}, "on_each_pair's_order": {"agree": 1, "disagree": 0}}, "PW6B95-D3(BJ) against ωB97M-V": {"on_each_member's_sign": {"agree": 2, "disagree": 0}, "on_each_pair's_order": {"agree": 1, "disagree": 0}, "mean_difference": -3.55, "mean_absolute_difference_as_percent_of_the_mean_size": 7.2, "mean_absolute_difference_in_changes_between_members_as_percent_of_their_mean_size": 1.1}, "PBE0-D3(BJ) against ωB97M-V": {"on_each_member's_sign": {"agree": 2, "disagree": 0}, "on_each_pair's_order": {"agree": 1, "disagree": 0}, "mean_difference": 5.05, "mean_absolute_difference_as_percent_of_the_mean_size": 10.3, "mean_absolute_difference_in_changes_between_members_as_percent_of_their_mean_size": 2.5}, "r²SCAN-D4 against ωB97M-V": {"on_each_member's_sign": {"agree": 2, "disagree": 0}, "on_each_pair's_order": {"agree": 1, "disagree": 0}, "mean_difference": -10.8, "mean_absolute_difference_as_percent_of_the_mean_size": 21.9, "mean_absolute_difference_in_changes_between_members_as_percent_of_their_mean_size": 9.0}}}, {"quantity": "the enthalpy of the fastest path's highest saddle over the free reactants at 298 K, in kJ/mol", "methods_and_checks": ["Single points in def2-TZVPD in PySCF, on ωB97X-D3(BJ) structures (or in a few cases ωB97X-V's) that the learned potential OrbMol-v2 proposed, with harmonic thermal terms. Each is one reaction of free molecules in the gas, which was listed by rule, and the pair may react faster in another way. Against measurements on small molecules, ωB97M-V missed three of our five marks. Its reaction enthalpies are off by 7 kJ/mol on average (8%) in 27 cases with no transition metal, which passed, and by 20 (24%) in 14 with one, which missed. Its 16 rates of abstraction are off threefold on average, which passed. Its 12 other rates are off twentyfold, and their changes between like cases by 106%, which missed. The worst are its only two of transition metals: Ti(NMe2)4 with NH3 is ten million times too slow, for no known reason, and Fe(CO)4 with H2, which changes spin, 20,000 times too fast. Its 20 activation energies are off by 7 kJ/mol (42%), which missed. In that order CCSD(T), which lacks that Ti case, is off by 6%, 16%, elevenfold, eightfold and 21%. Four more cases have no calculated rate. Nearly all the rates are of silanes and germanes, and none is of Mo, W, Ru, Rh or Ir, nor of an exchange between centres, a silylation, an addition to an oxo or a transfer of O."], "members": [{"member": "Ru(C2H5)Cp(CO)2 + H2O2 → Ru(OOH)Cp(CO)2 + C2H6 (Cp is cyclopentadienyl, C5H5)", "ωB97M-V": 155.5, "PW6B95-D3(BJ)": 158.5, "PBE0-D3(BJ)": 151.9, "r²SCAN-D4": 139.3}, {"member": "Zn(C2H5)2 + H2O2 → Zn(C2H5)(OOH) + C2H6", "ωB97M-V": 52.6, "PW6B95-D3(BJ)": 51.6, "PBE0-D3(BJ)": 47.2, "r²SCAN-D4": 30.7}], "agreement": {"margin": 4.0, "all methods": {"on_each_member's_sign": {"agree": 2, "disagree": 0}, "on_each_pair's_order": {"agree": 1, "disagree": 0}}, "PW6B95-D3(BJ) against ωB97M-V": {"on_each_member's_sign": {"agree": 2, "disagree": 0}, "on_each_pair's_order": {"agree": 1, "disagree": 0}, "mean_difference": 1.0, "mean_absolute_difference_as_percent_of_the_mean_size": 1.9, "mean_absolute_difference_in_changes_between_members_as_percent_of_their_mean_size": 3.9}, "PBE0-D3(BJ) against ωB97M-V": {"on_each_member's_sign": {"agree": 2, "disagree": 0}, "on_each_pair's_order": {"agree": 1, "disagree": 0}, "mean_difference": -4.5, "mean_absolute_difference_as_percent_of_the_mean_size": 4.3, "mean_absolute_difference_in_changes_between_members_as_percent_of_their_mean_size": 1.7}, "r²SCAN-D4 against ωB97M-V": {"on_each_member's_sign": {"agree": 2, "disagree": 0}, "on_each_pair's_order": {"agree": 1, "disagree": 0}, "mean_difference": -19.0, "mean_absolute_difference_as_percent_of_the_mean_size": 18.3, "mean_absolute_difference_in_changes_between_members_as_percent_of_their_mean_size": 5.5}}}]}